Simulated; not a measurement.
{"material": "Cmcm TiSi₂(010) on Pnma Cs₂S(100)", "family": "metals on semiconductors and insulators", "design": {"substrate": "Cs2S", "film": "TiSi2 Cmcm", "fit": 1}, "method": "One abrupt interface between two stoichiometric slabs in vacuum, at 0 K, with the film strained to the substrate. Indices are on the axes of each space group's standard setting. Each crystal was relaxed beforehand in r²SCAN+rVV10 in VASP. The learned potential PET-MAD ranked its faces and endings, and with D3 chose the arrangement, and but for magnetic metals and some other magnets set the film's thinning and inner displacements and each slab's far face, which DFT holds as they are. r²SCAN+rVV10 in our DFT code (PAW, 480 eV, dipole correction) relaxed up to 6 Å on each side of the interface, and the same atoms of each slab alone, for up to three pairs of endings. The values are those of the pair with the highest work of separation less the cost of its two cuts, which is the potential's less what the bare slabs gain in DFT. Band edges are those of the unstrained bulk crystals in HSE06, plus any spin–orbit shift from r²SCAN in VASP, lined up by the atoms' potentials in each slab's middle, and followed to the interface along any field there.", "check_against_measurements": {"summary": "The barriers were compared with published measurements on 249 pairs, whatever face was measured and with a pair's two barriers related by its measured gap, and were 0.45 eV off for electrons and 0.53 for holes (root mean square), with the largest misses on wide gaps. Their differences between two substrates under one metal beat predicting none, though for electrons only narrowly without the gaps of over 5 eV, but those between two metals on one substrate didn't: they were 0.44 eV off against 0.38, though 70% of those measured at 0.2 eV or more had the right sign. The works were compared with those of 62 pairs, mostly from liquid drops on ceramics or glass and then raised by 28% (the median by which the solid metals' calculated surface energies exceed their liquids' measured surface tensions), and were 0.76 J/m² too high on average, most of all on nitrides, SiC and diamond, and their differences were worse than predicting none (1.04 against 0.54 J/m²). The dipole is unchecked. Where two metals' barriers were calculated to differ by 0.65 eV or more, the measured difference was typically a third of that, so a ranking of metals is the calculation's, and may not hold in real contacts. The 25 electron barriers that were calculated at 0.6 eV or less, with 1.5 eV or more for holes, were 0.5 eV too low on average. About a fifth of the library was added after this comparison: most of its magnets, ordered alloys and semimetals, every crystal of over 24 atoms, and those with Pr, Nd or a noble gas. Eleven electron barriers with those metals, seven of them Cr's, were then 0.77 eV off, or 0.43 without Cr on BN, which was 2.2 eV too low. Three more were stopped unfinished.", "properties": {"electron barrier": {"bar": "missed, with an error in a change of substrate of 0.63 eV, against a bar of 0.40 and 1.31 for predicting no change", "least_change_taken_as_resolved": "0.65 eV"}, "hole barrier": {"bar": "missed, with an error in a change of substrate of 0.80 eV, against a bar of 0.40 and 1.71 for predicting no change", "least_change_taken_as_resolved": "0.8 eV"}}, "failed": {"a barrier's change between two metals on one substrate": "an error of 0.44 eV, against a bar of 0.40 and 0.38 for predicting no change", "work of separation": "an error in a change of 1.04 J/m², against a bar of 0.45 and 0.54 for predicting no change"}}, "known_limit": "Against measurements of liquid metals on crystals with a gap, this method's works of separation did worse than predicting no change. They are those of ideal, clean faces, and can be many times the measured ones, above all on diamond, SiC and nitrides.", "warnings": ["Nothing tests how far the two crystals would react in time, or whether this interface could be grown. Other faces, endings or oxygen contents can give very different values."], "caution": "Some of these results are doubtful; see the notes after them.", "substrate": {"formula": "Cs2S", "space_group": "Pnma", "lattice_lengths_A": [8.469, 5.354, 10.415], "face": "(100)", "cells_in_the_ending": 1, "outer_planes_before_relaxing": "Cs, Cs at 1.0 Å, S₂ at 1.9 Å, Cs at 2.8 Å", "on_the_relaxed_bare_face": "each element's outermost atom lies at a depth of 0.0 Å for Cs and 1.3 Å for S", "hse06_gap_eV": 3.22, "r2scan_rvv10_gap_without_spin_orbit_coupling_eV": 2.75, "spin_orbit_coupling_included": true, "bare_ionisation_energy_eV": 2.94, "bare_electron_affinity_eV": -0.28}, "film": {"formula": "TiSi2", "space_group": "Cmcm", "lattice_lengths_A": [3.522, 13.501, 3.563], "face": "(010)", "cells_in_the_ending": 1, "outer_planes_before_relaxing": "Si, Ti at 0.6 Å, Si₂ at 2.6 Å", "on_the_relaxed_bare_face": "each element's outermost atom lies at a depth of 0.0 Å for Si and 0.5 Å for Ti", "note": "The lattice lengths are the unstrained crystal's, and the bare levels the strained film's.", "bare_work_function_eV": 4.24}, "fit": "9 cells of TiSi₂(010) on 2 of Cs₂S(100), with [100] along [001], in 111.5 Å² and 168 atoms; the film is strained by +0.2% and −1.4% in the plane and +0.5% along its normal", "values": {"electron_barrier_eV": 2.76, "hole_barrier_eV": 0.45, "work_of_separation_J_per_m2": 0.28, "shortest_distance_across_A": 3.78, "interface_dipole_eV": 1.76}, "standard_errors": {"work_of_separation_J_per_m2": 0.01, "electron_barrier_eV": 0.2, "hole_barrier_eV": 0.2, "interface_dipole_eV": 0.33, "shortest_distance_across_A": 0.01}, "definitions": {"electron_barrier_eV": "The substrate's conduction edge less the Fermi level.", "hole_barrier_eV": "The Fermi level less the substrate's valence edge.", "work_of_separation_J_per_m2": "The energy to part the interface into two relaxed slabs, with the film still strained.", "shortest_distance_across_A": "The shortest distance between an atom of the substrate and one of the film.", "interface_dipole_eV": "How far joining raises the film's levels against the substrate's, from where a common vacuum level puts them.", "standard_errors": "Rough allowances for tied endings, a field in a slab, charge in r²SCAN's bands or a semimetal's gap on the k-mesh. They aren't statistical, and leave out the method's own error."}, "search": ["the learned potential PET-MAD, with D3's dispersion, relaxed 48 placings of 6 pairs of endings, and has a work of separation of 0.50 J/m² for this one", "Cs₂S ends, before relaxing and in one cell of its face, in Cs, Cs at 1.0 Å, S₂ at 1.9 Å, Cs at 2.8 Å", "TiSi₂ ends, before relaxing and in one cell of its face, in Si, Ti at 0.6 Å, Si₂ at 2.6 Å"], "other_endings": ["in the same DFT with Cs₂S ending in Cs, Cs at 1.5 Å, S₂ at 2.3 Å, which ranks 0.02 J/m² behind: electron barrier 2.79 eV, hole barrier 0.43 eV, dipole +2.29 eV and work of separation 0.29 J/m², with a bare ionisation energy of 2.38 eV for Cs₂S and Si–Cs nearest across (its joined cell's furthest atom, of Cs, moved 1.23 Å; less sure, for charge in r²SCAN's own bands, states deep in a bare slab's gap and a rearranged joined cell)", "in the same DFT with TiSi₂ ending in Si₂, Ti at 2.0 Å, Si at 2.6 Å, which ranks 0.02 J/m² behind: electron barrier 2.78 eV, hole barrier 0.44 eV, dipole +2.80 eV and work of separation 0.42 J/m², with a bare work function of 5.30 eV for TiSi₂ and Si–Cs nearest across (its joined cell's furthest atom, of Cs, moved 0.68 Å; less sure, for charge in r²SCAN's own bands)", "another pair of endings ties with the first, in this ranking or in the potential's alone, so its values could have come first"], "bonding": "shortest distance across 3.78 Å (Si–Cs, the film's atom first); contacts within 1.17 times their covalent radii and 0.7 Å of both atoms' shortest: Si–Cs 5.4 per nm² at 3.78–4.12 Å, Ti–Cs 3.6 per nm² at 3.93–4.24 Å", "structure": {"cell_A": [[0.0, 10.415, 0.0], [-10.708, 0.0, 0.0], [0.0, 0.0, 50.4]], "symbols": "Cs Cs S S Cs Cs Cs Cs S S Cs Cs Cs Cs S S Cs Cs Cs Cs S S Cs Cs Cs Cs S S Cs Cs Cs Cs S S Cs Cs Cs Cs S S Cs Cs Cs Cs S S Cs Cs Cs Cs S S Cs Cs Cs Cs S S Cs Cs Si Ti Si Si Ti Si Si Ti Si Si Ti Si Si Ti Si Si Ti Si Si Ti Si Si Ti Si Si Ti Si Si Ti Si Si Ti Si Si Ti Si Si Ti Si Si Ti Si Si Ti Si Si Ti Si Si Ti Si Si Ti Si Si Ti Si Si Ti Si Si Ti Si Si Ti Si Si Ti Si Si Ti Si Si Ti Si Si Ti Si Si Ti Si Si Ti Si Si Ti Si Si Ti Si Si Ti Si Si Ti Si Si Ti Si Si Ti Si Si Ti Si Si Ti Si", "substrate_atoms": 60, "positions_from_the_learned_potential_A": [[-4.01, 7.26, 7.53], [-4.02, 1.04, 7.86], [-4.01, 4.09, 9.18], [-1.35, 9.22, 8.93], [-1.34, 5.87, 10.07], [-1.34, 1.85, 10.88], [-4.01, 8.66, 11.42], [-4.01, 4.43, 12.6], [-4.02, 1.16, 13.33], [-1.34, 6.37, 13.46], [-1.34, 9.66, 14.26], [-1.34, 3.38, 15.29], [-4.02, 7.03, 15.73], [-4.02, 0.76, 16.77], [-4.02, 4.05, 17.56], [-1.34, 9.26, 17.7], [-1.34, 5.97, 18.49], [-1.34, 1.82, 19.53], [-4.02, 8.59, 19.97], [-4.02, 4.45, 21.0], [-4.02, 1.16, 21.8], [-1.34, 6.37, 21.93], [-1.32, 9.63, 22.72], [-1.33, 3.53, 23.97], [-4.01, 7.12, 24.56], [-4.01, 0.71, 25.28], [-4.02, 4.07, 26.25], [-1.34, 9.28, 26.02], [-1.36, 6.23, 27.57], [-1.4, 2.11, 27.75], [-9.36, 7.26, 7.53], [-9.37, 1.04, 7.86], [-9.37, 4.09, 9.18], [-6.7, 9.22, 8.93], [-6.69, 5.87, 10.07], [-6.69, 1.85, 10.88], [-9.37, 8.66, 11.42], [-9.37, 4.43, 12.6], [-9.37, 1.16, 13.33], [-6.69, 6.37, 13.46], [-6.69, 9.66, 14.26], [-6.69, 3.38, 15.29], [-9.37, 7.03, 15.73], [-9.37, 0.76, 16.77], [-9.37, 4.05, 17.56], [-6.69, 9.26, 17.7], [-6.69, 5.97, 18.49], [-6.69, 1.82, 19.53], [-9.37, 8.59, 19.97], [-9.37, 4.45, 21.0], [-9.37, 1.16, 21.8], [-6.69, 6.37, 21.93], [-6.69, 9.63, 22.74], [-6.7, 3.54, 23.99], [-9.35, 7.11, 24.59], [-9.36, 0.71, 25.33], [-9.37, 4.07, 26.27], [-6.68, 9.27, 26.04], [-6.62, 6.26, 27.64], [-6.64, 2.1, 27.81], [-9.64, 7.58, 42.87], [-7.86, 5.84, 42.26], [-9.64, 5.84, 40.31], [-7.85, 7.58, 40.28], [-9.64, 7.57, 38.29], [-7.86, 5.84, 37.71], [-9.64, 9.31, 36.14], [-7.85, 7.58, 35.54], [-9.64, 7.58, 33.56], [-7.85, 5.84, 33.53], [-9.64, 5.84, 31.58], [-7.85, 7.57, 31.05], [-6.07, 7.58, 42.87], [-4.29, 5.84, 42.26], [-6.07, 5.84, 40.31], [-4.29, 7.58, 40.28], [-6.07, 7.57, 38.29], [-4.29, 5.84, 37.71], [-6.07, 9.31, 36.14], [-4.29, 7.58, 35.54], [-6.07, 7.58, 33.56], [-4.29, 5.84, 33.52], [-6.07, 5.83, 31.57], [-4.29, 7.57, 31.02], [-2.5, 7.58, 42.87], [-0.72, 5.84, 42.26], [-2.5, 5.84, 40.31], [-0.72, 7.58, 40.28], [-2.5, 7.57, 38.29], [-0.72, 5.84, 37.71], [-2.5, 9.31, 36.14], [-0.72, 7.58, 35.54], [-2.5, 7.58, 33.56], [-0.72, 5.85, 33.52], [-2.51, 5.84, 31.57], [-0.72, 7.58, 31.05], [-9.64, 0.63, 42.87], [-7.86, 9.31, 42.26], [-9.64, 9.31, 40.31], [-7.85, 0.64, 40.28], [-9.64, 0.63, 38.29], [-7.86, 9.31, 37.71], [-9.64, 2.37, 36.14], [-7.85, 0.63, 35.54], [-9.64, 0.63, 33.56], [-7.85, 9.32, 33.53], [-9.64, 9.31, 31.58], [-7.86, 0.63, 31.06], [-6.07, 0.63, 42.87], [-4.29, 9.31, 42.26], [-6.07, 9.31, 40.31], [-4.29, 0.64, 40.28], [-6.07, 0.63, 38.29], [-4.29, 9.31, 37.71], [-6.07, 2.37, 36.14], [-4.29, 0.63, 35.54], [-6.07, 0.64, 33.56], [-4.29, 9.32, 33.53], [-6.06, 9.31, 31.57], [-4.29, 0.64, 31.01], [-2.5, 0.63, 42.87], [-0.72, 9.31, 42.26], [-2.5, 9.31, 40.31], [-0.72, 0.64, 40.28], [-2.5, 0.63, 38.29], [-0.72, 9.31, 37.71], [-2.5, 2.37, 36.14], [-0.72, 0.63, 35.54], [-2.5, 0.64, 33.56], [-0.72, 9.32, 33.53], [-2.52, 9.31, 31.57], [-0.72, 0.63, 31.09], [-9.64, 4.1, 42.87], [-7.86, 2.37, 42.26], [-9.64, 2.37, 40.31], [-7.85, 4.11, 40.28], [-9.64, 4.1, 38.29], [-7.86, 2.37, 37.71], [-9.64, 5.84, 36.14], [-7.86, 4.11, 35.54], [-9.64, 4.11, 33.56], [-7.86, 2.37, 33.53], [-9.64, 2.37, 31.58], [-7.86, 4.11, 31.03], [-6.07, 4.1, 42.87], [-4.29, 2.37, 42.26], [-6.07, 2.37, 40.31], [-4.29, 4.11, 40.28], [-6.07, 4.1, 38.29], [-4.29, 2.37, 37.71], [-6.07, 5.84, 36.14], [-4.29, 4.11, 35.54], [-6.07, 4.11, 33.55], [-4.29, 2.37, 33.52], [-6.07, 2.37, 31.58], [-4.29, 4.1, 30.98], [-2.5, 4.1, 42.87], [-0.72, 2.37, 42.26], [-2.5, 2.37, 40.31], [-0.72, 4.11, 40.28], [-2.5, 4.1, 38.29], [-0.72, 2.37, 37.71], [-2.5, 5.84, 36.14], [-0.72, 4.11, 35.53], [-2.5, 4.11, 33.55], [-0.72, 2.37, 33.52], [-2.51, 2.37, 31.57], [-0.72, 4.11, 31.03]], "relaxed_positions_A": [[-4.01, 7.26, 7.53], [-4.02, 1.04, 7.86], [-4.01, 4.09, 9.18], [-1.35, 9.22, 8.93], [-1.34, 5.87, 10.07], [-1.34, 1.85, 10.88], [-4.01, 8.66, 11.42], [-4.01, 4.43, 12.6], [-4.02, 1.16, 13.33], [-1.34, 6.37, 13.46], [-1.34, 9.66, 14.26], [-1.34, 3.38, 15.29], [-4.02, 7.03, 15.73], [-4.02, 0.76, 16.77], [-4.02, 4.05, 17.56], [-1.34, 9.26, 17.7], [-1.34, 5.97, 18.49], [-1.34, 1.82, 19.53], [-4.02, 8.59, 19.97], [-4.02, 4.45, 21.0], [-4.02, 1.16, 21.8], [-1.34, 6.37, 21.93], [-1.33, 9.64, 22.65], [-1.33, 3.51, 23.87], [-4.02, 7.07, 24.45], [-4.02, 0.67, 25.22], [-4.02, 4.03, 26.27], [-1.35, 9.25, 26.0], [-1.37, 6.21, 27.49], [-1.38, 2.07, 27.67], [-9.36, 7.26, 7.53], [-9.37, 1.04, 7.86], [-9.37, 4.09, 9.18], [-6.7, 9.22, 8.93], [-6.69, 5.87, 10.07], [-6.69, 1.85, 10.88], [-9.37, 8.66, 11.42], [-9.37, 4.43, 12.6], [-9.37, 1.16, 13.33], [-6.69, 6.37, 13.46], [-6.69, 9.66, 14.26], [-6.69, 3.38, 15.29], [-9.37, 7.03, 15.73], [-9.37, 0.76, 16.77], [-9.37, 4.05, 17.56], [-6.69, 9.26, 17.7], [-6.69, 5.97, 18.49], [-6.69, 1.82, 19.53], [-9.37, 8.59, 19.97], [-9.37, 4.45, 21.0], [-9.37, 1.16, 21.8], [-6.69, 6.37, 21.93], [-6.7, 9.64, 22.66], [-6.7, 3.51, 23.88], [-9.36, 7.07, 24.48], [-9.37, 0.67, 25.27], [-9.37, 4.02, 26.28], [-6.68, 9.25, 26.02], [-6.65, 6.22, 27.51], [-6.66, 2.06, 27.69], [-9.64, 7.58, 42.88], [-7.85, 5.84, 42.27], [-9.64, 5.84, 40.32], [-7.85, 7.58, 40.29], [-9.64, 7.57, 38.3], [-7.86, 5.84, 37.71], [-9.64, 9.31, 36.14], [-7.85, 7.58, 35.52], [-9.64, 7.58, 33.54], [-7.86, 5.84, 33.52], [-9.64, 5.84, 31.56], [-7.85, 7.57, 31.08], [-6.07, 7.58, 42.88], [-4.29, 5.84, 42.27], [-6.07, 5.84, 40.32], [-4.28, 7.58, 40.29], [-6.07, 7.57, 38.3], [-4.29, 5.84, 37.71], [-6.07, 9.31, 36.14], [-4.29, 7.58, 35.52], [-6.07, 7.58, 33.53], [-4.28, 5.84, 33.52], [-6.07, 5.84, 31.56], [-4.29, 7.57, 31.05], [-2.5, 7.58, 42.88], [-0.72, 5.84, 42.27], [-2.5, 5.84, 40.32], [-0.71, 7.58, 40.29], [-2.5, 7.57, 38.3], [-0.72, 5.84, 37.71], [-2.5, 9.31, 36.14], [-0.72, 7.58, 35.52], [-2.5, 7.58, 33.54], [-0.72, 5.84, 33.53], [-2.5, 5.84, 31.56], [-0.72, 7.58, 31.07], [-9.64, 0.63, 42.88], [-7.85, 9.31, 42.27], [-9.64, 9.31, 40.32], [-7.85, 0.64, 40.29], [-9.64, 0.63, 38.3], [-7.86, 9.31, 37.71], [-9.64, 2.37, 36.14], [-7.85, 0.63, 35.52], [-9.64, 0.63, 33.54], [-7.85, 9.31, 33.52], [-9.64, 9.31, 31.56], [-7.86, 0.63, 31.09], [-6.07, 0.63, 42.88], [-4.29, 9.31, 42.27], [-6.07, 9.31, 40.32], [-4.28, 0.64, 40.29], [-6.07, 0.63, 38.3], [-4.29, 9.31, 37.71], [-6.07, 2.37, 36.14], [-4.29, 0.63, 35.52], [-6.07, 0.63, 33.54], [-4.29, 9.31, 33.52], [-6.07, 9.31, 31.55], [-4.29, 0.64, 31.05], [-2.5, 0.63, 42.88], [-0.72, 9.31, 42.27], [-2.5, 9.31, 40.32], [-0.71, 0.64, 40.29], [-2.5, 0.63, 38.3], [-0.72, 9.31, 37.71], [-2.5, 2.37, 36.14], [-0.72, 0.63, 35.52], [-2.5, 0.63, 33.54], [-0.72, 9.31, 33.52], [-2.5, 9.31, 31.55], [-0.71, 0.63, 31.11], [-9.64, 4.1, 42.88], [-7.85, 2.37, 42.27], [-9.64, 2.37, 40.32], [-7.85, 4.11, 40.29], [-9.64, 4.1, 38.3], [-7.86, 2.37, 37.71], [-9.64, 5.84, 36.14], [-7.86, 4.11, 35.52], [-9.64, 4.11, 33.54], [-7.86, 2.37, 33.52], [-9.64, 2.37, 31.56], [-7.86, 4.11, 31.06], [-6.07, 4.1, 42.88], [-4.29, 2.37, 42.27], [-6.07, 2.37, 40.32], [-4.28, 4.11, 40.29], [-6.07, 4.1, 38.3], [-4.29, 2.37, 37.71], [-6.07, 5.84, 36.14], [-4.29, 4.11, 35.52], [-6.07, 4.11, 33.53], [-4.28, 2.37, 33.52], [-6.07, 2.37, 31.56], [-4.28, 4.1, 30.97], [-2.5, 4.1, 42.88], [-0.72, 2.37, 42.27], [-2.5, 2.37, 40.32], [-0.71, 4.11, 40.29], [-2.5, 4.1, 38.3], [-0.72, 2.37, 37.71], [-2.5, 5.84, 36.14], [-0.72, 4.11, 35.53], [-2.5, 4.11, 33.53], [-0.72, 2.37, 33.53], [-2.5, 2.37, 31.57], [-0.72, 4.11, 31.06]], "largest_force_eV_per_A": 0.048}, "notes_on_the_results": {"warnings": ["The Fermi level has reached r²SCAN's own valence band, whose carriers hold it back, so the barriers are less sure. The edges are read just behind the relaxed atoms."]}, "run_times": ["structure search with the learned potential PET-MAD and D3 (168 atoms): 275 s on 16 vCPUs (Intel Xeon).", "r²SCAN+rVV10 potentials and edges of a bulk crystal in our DFT code (12 atoms): 11 s on 16 vCPUs (AMD EPYC).", "HSE06 band edges of a bulk crystal in our DFT code (12 atoms): 7 s on 16 vCPUs (AMD EPYC).", "r²SCAN+rVV10 relaxation of a slab in our DFT code, 7 runs (60 to 168 atoms): 83 to 939 s each on 16 vCPUs (Intel Xeon).", "r²SCAN+rVV10 single point of a slab in our DFT code, 3 runs (168 atoms): 263 to 405 s each on 60 vCPUs (AMD EPYC, Intel Xeon).", "r²SCAN+rVV10 single point of a slab in our DFT code, 4 runs (60 to 108 atoms): 90 to 125 s each on 16 vCPUs (Intel Xeon)."]}